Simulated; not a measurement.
{"film": "amorphous Ga–Zn oxide (Ga:Zn = 1:2)", "defect": "one H in an oxygen vacancy", "series": "Single H atoms in oxygen vacancies in amorphous Ga–Zn oxide (Ga:Zn = 1:2), from site to site", "method": "Plane-wave PAW DFT in our DFT code, at the one k-point (¼, ¼, ¼) and at the film's own fixed lattice. r²SCAN found the structures, with the middle of a smooth cutoff at 330 eV in the searches and then at 540 eV. HSE06, DD-PBE0 and HISS are single points at those structures, at 510 eV. DD-PBE0 has 1/ε∞ = 0.302 of exact exchange, by the film's calculated ε∞, and HISS is a double range-separated hybrid. An even number of electrons was relaxed without spin, and then tested for a lower magnetic state in r²SCAN, but in the hybrids only at saddles with a narrow gap. \"HSE06, relaxed\" is no single point, but has each structure converged again in HSE06. At each charge DFT relaxed starting structures about the site, and for a full shell that stayed there a learned potential proposed more. The lowest form at the site was taken, which needn't be the lowest in the cell. Where hops were searched, it then settled, step by step, into any lower minimum that it reaches with its electrons kept, either over less than 0.2 eV or, if that minimum is no hop away, by a way no higher than its lowest hop. Values are for the settled form unless they say otherwise. Only forms with the H on metal were searched, and a hydroxyl beside trapped electrons may lie lower. Further electrons count as the defect's if a metal within 4.2 Å of the H has a good share of them, so their trap may be a new bond beside it. Some starts at −1 moved metals or an O by 1 to 3 Å to make room for one, and how fast such a form arises is unknown. The learned potential followed up only the first round of those starts, and only where that gave a new or lower form. A hop moves an O or H by over 1.5 Å to another site, or changes what an H is bonded to. It keeps any trapped electrons at every minimum and saddle on its way, and in r²SCAN has a barrier back of at least 0.15 eV. Its barrier is r²SCAN's highest saddle over the start, with no zero-point energy or correction for images. Where it has several, those within 0.1 eV of that one were tested too, and some lower ones, as where its prefactor is large. Its rate adds the waiting time over any of them that lengthens the wait by a quarter or more in some method. An untested one may still be the slowest. A rate is along that one way, and counts no time in any minimum but the start. A hop's end may fall further. A single hop may be undone, so these aren't the activation energies of diffusion. Climbing-image nudged elastic bands (NEBs) ran towards the likeliest neighbouring minima. A saddle was sought at each hump, and any that converged was relaxed down both sides, until saddles, or NEBs with no hump, joined the two ends, or a few rounds had run. The lowest hops found are given, with each sort of end in turn. Rates are from harmonic transition-state theory with quantum modes and no thermal expansion, times Skodje and Truhlar's tunnelling factor for a parabolic barrier. A prefactor is one saddle's rate divided by exp(−barrier/kT), so it includes the zero-point energy, which the barrier leaves out. Every method's rate has r²SCAN's prefactor, in which any other mode within 15 cm⁻¹ of zero counts as 15. The modes are the whole cell's, at the lower cutoff. Structures and charges are r²SCAN's. In, Ga and Zn count as bonded to O within 2.65, 2.35 and 2.5 Å, and to H within 2.45, 2.2 and 2.25. A bond to O is broken or made if it passes that by 0.15 Å on both sides. Coordinates are in Å from the O, the vacant site, the H or the middle of two H.", "film's_making": "The film is modelled by 7 cubic, periodic and stoichiometric cells of 156 atoms, with no surface and no hydrogen of their own. A learned potential cooled each from a melt, at 30 K/ps from 1,900 to 700 K, at no pressure. Most compositions were cooled more slowly, but those like this one then tend to crystallise. 1 more of this film's cells was dropped for beginning to crystallise. r²SCAN relaxed the cells to zero pressure, though a cube keeps a shear stress of about 1 GPa, and aged them: it put a vacancy (neutral, and +2) or a proton at each O, or a hydride beside each metal atom, relaxed, undid that and relaxed again, and kept any form that was over 0.04 eV lower with no O–O or metal–metal bond. A wider search can still find lower ones. A sputtered or ALD film isn't made so, and its structure may differ.", "known_errors": "At 34 sites r²SCAN's search was repeated with twice the effort and another seed. Of their 50 lowest barriers, 37 stayed within 0.05 eV. The rest moved by a median of 24%, and three several-fold, mostly as the defect began in another form. At the full cutoff and with opposite finite differences, 12 hops' r²SCAN prefactors moved by 0.08 of a decade (root mean square; 20%), but the harmonic approximation itself wasn't tested. Converged again in cells eight times as large, in r²SCAN at the lower cutoff, 61 barriers moved by 0.10 eV (root mean square; 12% of their mean), and most where the defect rearranges the film widely. Nine more had saddles whose filled level lay over r²SCAN's conduction edge or within 0.3 eV of it, and at least four of those ionised. Even with their electrons kept at the defect, the nine fell by 25% on average (17% in HSE06 at those structures), and two by over 75%. At the same structures, 31 r²SCAN barriers differed in VASP by 0.05 eV (root mean square; 6%). Against the RPA at the same structures, 36 barriers of defects with H were on average 12% lower in r²SCAN, and 7 to 8% in HSE06 and DD-PBE0, while HISS's scattered by 12%. For 24 of bare vacancies, the root mean square difference was 5% in HSE06 and DD-PBE0, 10% in r²SCAN and 14% in HISS.", "lab_check": "We found no measured barrier or rate that is known to be this defect's, so these values are unchecked. Models of films' anneals and transistors' drift that were built on like calculations have missed their tests against measurements.", "cell": {"atoms": "Ga24 Zn48 O84", "side_Å": 12.62, "film's_density_g/cm³": 5.14}, "site": "cell 7, site 107 (GaZn3), an O that was chosen at random, apart from its cell's others", "charges": [{"charge": "+1", "start": {"vacant_O_site_in_the_perfect_film": {"its_metals_(and_how_many_O_each_has)": "Ga at 1.85 Å (4 O), Zn at 2.01 Å (4 O), Zn at 2.01 Å (4 O), Zn at 2.10 Å (4 O)", "Bader_charge_e": -1.31, "electron's_potential_energy_over_the_mean_at_O_eV": -0.3}, "hydrogen_is": "H on metal", "hydrogen": [{"nearest_O_Å": 2.816, "its_metals": "Ga at 1.64 Å (3 O), Zn at 1.94 Å (3 O)", "Bader_charge_e": -0.46}]}, "search": "49 relaxations at neighbouring places, 34 NEBs and 36 saddles", "hops": [{"hop": "from H on metal to a hydroxyl", "saddles_on_the_way": 2, "H_moves_Å": [2.78], "film's_change": {"furthest_move": "O by 1.03 Å", "move_over_0.5_Å": "4 O and 2 Zn", "bonds_broken": "1 Ga–O and 5 Zn–O", "bonds_made": "1 Zn–O"}, "saddle": {"its_unstable_mode_moves_most": "H", "hydrogen": [{"nearest_O_Å": 1.381, "next_O_Å": 2.58, "between_those_O_Å": 3.06, "nearest_O's_metals": "Zn at 2.00 Å (3 O), Zn at 2.02 Å (4 O), Zn at 2.14 Å (4 O), Zn at 2.15 Å (4 O)", "its_metals": "Ga at 1.87 Å (3 O), Zn at 1.98 Å (3 O), Zn at 2.16 Å (3 O)", "Bader_charge_e": 0.0}], "atoms_within_3.5_Å_of_the_moving_H_xyz": "H 0.00 0.00 0.00; O 0.88 0.67 0.83; Ga -1.79 -0.05 -0.54; Zn 0.29 -1.74 -0.91; Zn 1.74 0.84 -0.96; Zn 0.93 -1.20 1.88; Zn -0.33 2.25 1.20; O -1.92 1.71 0.20; O 2.28 -1.02 -0.88; O 0.23 -2.69 0.79; O -0.61 -0.84 2.91; O -2.73 -1.51 0.20; O 1.36 2.50 -1.72; Zn 2.34 1.14 2.34", "imaginary_wavenumber_cm⁻¹": 1242}, "end": {"hydrogen_is": "a hydroxyl", "hydrogen": [{"nearest_O_Å": 0.98, "next_O_Å": 1.87, "between_those_O_Å": 2.78, "nearest_O's_metals": "Zn at 2.02 Å (3 O), Zn at 2.03 Å (4 O), Zn at 2.07 Å (4 O)", "Bader_charge_e": 0.57}], "trapped_electrons": {"in_a_bond_whose_level_is_mixed_with_r²SCAN's_highest_valence_state,_or_lies_under_it": "Ga with 3 O (and gains 0.69 e), Zn with 3 O (and gains 0.28 e)", "closest_of_those_metals": "Ga–Zn at 2.65 Å, against 3.24 in the perfect film"}}, "end_over_the_start_eV": {"r²SCAN": 0.62, "HSE06": 0.63, "DD-PBE0": 0.73, "HISS": 0.9, "HSE06, relaxed": 0.62}, "barrier_eV": {"r²SCAN": 1.59, "HSE06": 1.69, "DD-PBE0": 1.8, "HISS": 2.0, "HSE06, relaxed": 1.68}, "barrier's_range_across_methods": {"eV": 0.41, "percent_of_their_mean": 23}, "zero-point_change_eV": -0.12, "rates": {"100 °C": {"prefactor_THz": 17000.0, "log10_of_the_rate_per_second": {"r²SCAN": -5.3, "HSE06": -6.6, "DD-PBE0": -8.1, "HISS": -10.8, "HSE06, relaxed": -6.5}, "range_in_decades": 5.5, "H's_rate_over_D's": 3.5}, "250 °C": {"prefactor_THz": 4800.0, "log10_of_the_rate_per_second": {"r²SCAN": 0.4, "HSE06": -0.6, "DD-PBE0": -1.7, "HISS": -3.6, "HSE06, relaxed": -0.5}, "range_in_decades": 3.9, "H's_rate_over_D's": 2.1}, "400 °C": {"prefactor_THz": 3000.0, "log10_of_the_rate_per_second": {"r²SCAN": 3.6, "HSE06": 2.8, "DD-PBE0": 2.0, "HISS": 0.5, "HSE06, relaxed": 2.9}, "range_in_decades": 3.1, "H's_rate_over_D's": 1.8}}, "notes": ["Its prefactor is unusually large, as the modes are much softer at the saddle. The harmonic rate may be too high, or another of its saddles may limit it."]}, {"hop": "from H on metal to a hydroxyl", "saddles_on_the_way": 1, "H_moves_Å": [3.11], "film's_change": {"furthest_move": "Ga by 0.83 Å", "move_over_0.5_Å": "1 Ga", "bonds_broken": "1 Ga–O", "bonds_made": "1 Ga–O"}, "saddle": {"its_unstable_mode_moves_most": "H", "hydrogen": [{"nearest_O_Å": 1.329, "next_O_Å": 2.79, "between_those_O_Å": 2.89, "nearest_O's_metals": "Ga at 1.90 Å (4 O), Zn at 1.98 Å (4 O), Zn at 1.98 Å (3 O)", "its_metals": "Zn at 1.72 Å (3 O), Ga at 2.07 Å (3 O)", "Bader_charge_e": 0.1}], "atoms_within_3.5_Å_of_the_moving_H_xyz": "H 0.00 0.00 0.00; O 0.56 -1.10 -0.49; Zn 1.25 -0.26 1.16; Ga -1.07 1.36 1.13; Ga -0.60 -1.07 -2.00; O -0.27 0.56 -2.72; O -2.24 -1.24 -1.28; O -2.03 0.03 2.09; O -2.43 1.69 -0.21; Zn -1.61 1.82 -1.98; O 0.93 -1.20 2.77; Zn -3.09 -0.61 0.39; O 3.03 0.49 0.98; Zn 1.22 -2.86 -1.11; Zn 2.31 2.34 1.02", "imaginary_wavenumber_cm⁻¹": 1380}, "end": {"hydrogen_is": "a hydroxyl", "hydrogen": [{"nearest_O_Å": 0.973, "next_O_Å": 2.32, "between_those_O_Å": 2.79, "nearest_O's_metals": "Zn at 1.90 Å (4 O), Zn at 1.93 Å (3 O)", "Bader_charge_e": 0.6}], "trapped_electrons": {"of_the_highest_filled_level": "Ga with 3 O has 20% (and gains 0.71 e), Zn with 3 O has 14% (and gains 0.36 e), Zn with 3 O has 7% (and gains 0.15 e)", "closest_of_those_metals": "Ga–Zn at 2.54 Å, against 3.24 in the perfect film"}}, "end_over_the_start_eV": {"r²SCAN": 0.19, "HSE06": 0.17, "DD-PBE0": 0.23, "HISS": 0.42, "HSE06, relaxed": 0.16}, "barrier_eV": {"r²SCAN": 1.98, "HSE06": 2.08, "DD-PBE0": 2.17, "HISS": 2.4, "HSE06, relaxed": 2.08}, "barrier's_range_across_methods": {"eV": 0.42, "percent_of_their_mean": 20}, "zero-point_change_eV": -0.11, "rates": {"100 °C": {"prefactor_THz": 1300.0, "log10_of_the_rate_per_second": {"r²SCAN": -11.7, "HSE06": -13.0, "DD-PBE0": -14.3, "HISS": -17.3, "HSE06, relaxed": -13.0}, "range_in_decades": 5.6, "H's_rate_over_D's": 4.8}, "250 °C": {"prefactor_THz": 270.0, "log10_of_the_rate_per_second": {"r²SCAN": -4.7, "HSE06": -5.6, "DD-PBE0": -6.5, "HISS": -8.7, "HSE06, relaxed": -5.6}, "range_in_decades": 4.0, "H's_rate_over_D's": 2.2}, "400 °C": {"prefactor_THz": 160.0, "log10_of_the_rate_per_second": {"r²SCAN": -0.6, "HSE06": -1.4, "DD-PBE0": -2.1, "HISS": -3.8, "HSE06, relaxed": -1.4}, "range_in_decades": 3.1, "H's_rate_over_D's": 1.8}}}, {"hop": "H moves among the metals", "saddles_on_the_way": 1, "H_moves_Å": [3.1], "film's_change": {"furthest_move": "O by 1.13 Å", "move_over_0.5_Å": "1 O, 2 Zn and 1 Ga", "bonds_broken": "3 Zn–O", "bonds_made": "1 Zn–O"}, "saddle": {"its_unstable_mode_moves_most": "H", "hydrogen": [{"nearest_O_Å": 2.316, "its_metals": "Ga at 1.63 Å (3 O), Zn at 2.19 Å (4 O)", "Bader_charge_e": -0.4}], "atoms_within_3.5_Å_of_the_moving_H_xyz": "H 0.00 0.00 0.00; Ga -0.67 0.09 -1.48; Zn -1.14 1.75 0.65; O -0.13 1.95 -1.24; O -1.11 -1.72 -1.23; O 1.33 -0.95 1.77; Zn -1.91 -1.35 0.72; Zn 1.51 2.06 -0.24; O -2.05 0.36 1.63; O 0.54 2.09 1.81; O 2.80 0.61 -0.41; Zn 2.71 -1.17 0.53; Ga 1.43 0.64 2.59; Zn -0.07 -3.15 -0.20; O -0.89 -2.75 1.60; O -3.02 1.10 -1.09; O 2.02 -2.78 -0.44", "imaginary_wavenumber_cm⁻¹": 188}, "end": {"hydrogen_is": "H on metal", "hydrogen": [{"nearest_O_Å": 2.426, "its_metals": "Ga at 1.64 Å (3 O), Zn at 1.68 Å (3 O)", "Bader_charge_e": -0.44}]}, "end_over_the_start_eV": {"r²SCAN": 1.94, "HSE06": 2.02, "DD-PBE0": 2.04, "HISS": 2.1, "HSE06, relaxed": 2.02}, "barrier_eV": {"r²SCAN": 2.27, "HSE06": 2.32, "DD-PBE0": 2.34, "HISS": 2.44, "HSE06, relaxed": 2.32}, "barrier's_range_across_methods": {"eV": 0.17, "percent_of_their_mean": 7}, "zero-point_change_eV": 0.0, "rates": {"100 °C": {"prefactor_THz": 7.2, "log10_of_the_rate_per_second": {"r²SCAN": -17.8, "HSE06": -18.5, "DD-PBE0": -18.8, "HISS": -20.1, "HSE06, relaxed": -18.5}, "range_in_decades": 2.3, "H's_rate_over_D's": 1.1}, "250 °C": {"prefactor_THz": 7.9, "log10_of_the_rate_per_second": {"r²SCAN": -9.0, "HSE06": -9.4, "DD-PBE0": -9.7, "HISS": -10.6, "HSE06, relaxed": -9.5}, "range_in_decades": 1.6, "H's_rate_over_D's": 1.1}, "400 °C": {"prefactor_THz": 8.2, "log10_of_the_rate_per_second": {"r²SCAN": -4.1, "HSE06": -4.4, "DD-PBE0": -4.6, "HISS": -5.3, "HSE06, relaxed": -4.5}, "range_in_decades": 1.3, "H's_rate_over_D's": 1.1}}}]}], "note_on_the_runs": "A run of rough relaxations has up to four, with the time of all and the steps of the longest.", "run_times": ["rough r²SCAN relaxations of a search, in our DFT code, 15 runs (156 atoms): 360 to 2,333 s each on 4 vCPUs (AMD EPYC, Intel Xeon).", "rough r²SCAN bands, with their saddles and descents, in our DFT code, 34 runs (156 atoms): 246 to 3,915 s each on 4 vCPUs (AMD EPYC, Intel Xeon).", "r²SCAN saddle search and single point, in our DFT code, 3 runs (156 atoms): 197 to 253 s each on 8 vCPUs (AMD EPYC).", "single points in HSE06, DD-PBE0, HISS, with the search for lower states, in our DFT code, 6 runs (156 atoms): 38 to 79 s each on one H100.", "HSE06 saddle search and single point, in our DFT code, 3 runs (156 atoms): 24 to 33 s each on one H100.", "r²SCAN relaxation and single point, in our DFT code, 3 runs (156 atoms): 181 to 869 s each on 8 vCPUs (AMD EPYC, Intel Xeon).", "HSE06 relaxation and single point, in our DFT code, 3 runs (156 atoms): 22 to 25 s each on one H100.", "the whole cell's rough r²SCAN force constants, by finite differences, in our DFT code, 4 runs (156 atoms): 153 to 175 s each on one H100."]}